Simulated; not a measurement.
{"formula": "KLuCr2O8", "space_group": "P-3m1", "property": "band gap", "method": {"name": "HSE06, without phonons or spin–orbit coupling, but for the values that name the coupling", "program": "dft", "known_error": "We have no test on chromates, and in our tests on 35 oxides of other early transition metals with wide gaps, HSE06 lay 1.0 eV above the measured edge of absorption on average."}, "notes": ["The chromate ion also absorbs light below this gap, by an excitation within the ion, so the gap is no edge of absorption."], "structure": {"cell": {"a": 5.651, "c": 7.383}, "sites": [["K", "1a", 0, 0, 0], ["Lu", "1b", 0, 0, 0.5], ["Cr", "2d", "1/3", "2/3", 0.2412], ["O", "2d", "1/3", "2/3", 0.0256], ["O", "6i", 0.1737, 0.8263, 0.3148]], "relaxed_in": "r²SCAN", "starting_structure": "a guess, made by putting other elements into a known structure and scaling its cell"}, "values": {"band_gap_eV": 3.97, "gap_type": "direct", "valence_top_at": "Γ", "conduction_bottom_at": "Γ", "least_direct_gap_eV": 3.97, "band_gap_with_spin_orbit_eV": 3.95}, "ground_state": {"method": "r²SCAN", "program": "dft", "energy_above_hull_meV_per_atom": 0, "band_gap_eV": 2.89, "magnetic_order": "none"}, "notes_on_the_results": {"notes": ["The gap with spin–orbit coupling is HSE06's, less the 0.02 eV that the coupling takes from the gap in r²SCAN on this structure."]}, "run_times": {"this_property": ["HSE06 single point with band energies (12 atoms, 48 k-points, bands at 4 k-points): 46 s on 16 vCPUs (Intel Xeon).", "r²SCAN+SOC single point with band energies (12 atoms, 48 k-points, with a search for the band edges over many further k-points): 8 s on 16 vCPUs (Intel Xeon).", "Together these used 14 vCPU-minutes.", "Of these, the runs added for a study of the band edges with spin–orbit coupling (methods run: r²SCAN+SOC) used 2.1 vCPU-minutes.", "A calculation may also rest on runs that weren't added for it."]}}